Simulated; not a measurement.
{"film": "amorphous In–Ga oxide (In:Ga = 1:5)", "defect": "one Cl in place of an O", "series": "Cl atoms in place of O in amorphous In–Ga oxide (In:Ga = 1:5), from site to site", "method": "Plane-wave PAW DFT in our DFT code, at the one k-point (¼, ¼, ¼) and at the film's own fixed lattice. r²SCAN found the structures, with the middle of a smooth cutoff at 330 eV in the searches and then at 540 eV. HSE06, DD-PBE0 and HISS are single points at those structures, at 510 eV. DD-PBE0 has 1/ε∞ = 0.298 of exact exchange, by the film's calculated ε∞, and HISS is a double range-separated hybrid. An even number of electrons was relaxed without spin, and then tested for a lower magnetic state in r²SCAN, but not in the hybrids. \"HSE06, relaxed\" is no single point, but has each structure converged again in HSE06. At each charge DFT relaxed starting structures about the site. Where a first round of those gave a form of the wanted sort, with an even number of electrons, a learned potential proposed more. The lowest form of that sort was taken, which needn't be the lowest in the cell. Where hops were searched, it then settled, step by step, into any lower minimum that it reaches with its charge kept, either over less than 0.2 eV or, if that minimum is no hop away, by a way no higher than its lowest hop. The film wasn't annealed about it. At +1 it's the ion Cl⁻ at the chosen O's site, or within 2.5 Å of it. At −1, r²SCAN searched for a form that traps two further electrons on metals, of which one lies within 4.2 Å of that site or of the ion. Where there is none, or the level (+1/−1) lies over the conduction edge, it's a shallow donor as far as this search shows, and any such trap is at most metastable. Its starts had the ion at or beside its site, so that form and level are for an ion that has had no time to diffuse away. Parting into a neutral vacancy and a distant ion is often lower, and is estimated apart, where both were calculated. That adds the vacancy's formation energy to that of the added ion that is its cell's lowest in r²SCAN, with no interaction or barrier. Charge 0 wasn't searched, since all three traps of one electron that we tested gave it to the band in a larger cell. A hop moves the defect by over 1.5 Å, or changes which anions are bonded to each other. It keeps its charge all the way, and in r²SCAN has a barrier back of at least 0.15 eV. Ways on which the charge leaves for a band weren't aimed at, and don't count. A move of under 2.5 Å counts only if the ion both loses a metal and gains one. Changing places with an O was hardly searched. A hop may only cross the void that it's in, and leaving that can take several times as much, so the lowest doesn't show how mobile it is. Its hops were aimed at places between the film's atoms. Most leave its own site vacant, though an O may move in. Those by way of a second vacancy, which may be far lower, weren't searched. A hop's barrier is r²SCAN's highest saddle over the start, with no zero-point energy or correction for images. Where it has several, those within 0.1 eV of that one were tested too, and some lower ones, as where its prefactor is large. Its rate adds the waiting time over any of them that lengthens the wait by a quarter or more in some method. An untested one may still be the slowest. A rate is along that one way, and counts no time in any minimum but the start. A hop's end may fall further. A single hop may be undone, so these aren't the activation energies of diffusion. Climbing-image nudged elastic bands (NEBs) ran towards the likeliest neighbouring minima. A saddle was sought at each hump, and any that converged was relaxed down both sides, until saddles, or NEBs with no hump, joined the two ends, or a few rounds had run. The lowest hops found are given, with each sort of end in turn. Rates are from harmonic transition-state theory with quantum modes and no thermal expansion, times Skodje and Truhlar's tunnelling factor for a parabolic barrier. A prefactor is one saddle's rate divided by exp(−barrier/kT), so it includes the zero-point energy, which the barrier leaves out. Every method's rate has r²SCAN's prefactor, in which any other mode within 15 cm⁻¹ of zero counts as 15. The modes are the whole cell's, at the lower cutoff. Structures and charges are r²SCAN's. A way that was still unjoined after a few rounds of NEBs was dropped, unless those put it under every joined hop, in which case more were run. In, Ga and Zn count as bonded to O, F or N within 2.65, 2.35 and 2.5 Å, and to Cl within 0.35 more. Two anions are bonded within 2.1 Å, or 2.3 with Cl. A metal's count of O leaves out an added O₂. Its bond to O is broken or made if it passes that length by 0.15 Å on both sides.", "film's_making": "The film is modelled by 8 cubic, periodic and stoichiometric cells of 180 atoms, with no surface and no hydrogen of their own. A learned potential cooled each from a melt, at 10 K/ps from 1,900 to 700 K, at no pressure. r²SCAN relaxed the cells to zero pressure, though a cube keeps a shear stress of about 1 GPa, and aged them: it put a vacancy (neutral, and +2) or a proton at each O, or a hydride beside each metal atom, relaxed, undid that and relaxed again, and kept any form that was over 0.04 eV lower with no O–O or metal–metal bond. A wider search can still find lower ones. A sputtered or ALD film isn't made so, and its structure may differ.", "known_errors": "At 14 sites of seven such defects in two compositions, r²SCAN's search was repeated with about twice the starts and paths. Two, of F and Cl in an O's place, found lower starts and hadn't ended. Of the others' 14 lowest barriers, eight stayed within 0.05 eV, and six fell, by 3 to 23%, so a lower hop is often missed. Converged again in cells four times as large, in r²SCAN at the lower cutoff, 13 barriers moved by 0.06 eV (root mean square; 4% of their mean), and one of them by about 20%. Another, which moves 26 atoms, didn't converge there. At the same structures, 94 r²SCAN barriers, none of them O₂'s, differed in VASP by 0.05 eV (root mean square; 4% of their mean), and the oxide ion's by 9%. Against the RPA at the same structures, 131 barriers of F, Cl, N₂ and the oxide ion differed by 8% in r²SCAN, 4% in HSE06, 5% in DD-PBE0 and 14% in HISS (root mean squares, over their mean of 1.3 eV). These defects' prefactors weren't tested, and nor was the harmonic approximation.", "lab_check": "We know of no measured barrier or rate that is surely this defect's, so these values are unchecked.", "cell": {"atoms": "In12 Ga60 O108", "side_Å": 13.06, "film's_density_g/cm³": 5.5}, "site": "cell 3, site 95 (Ga3), an O that was chosen at random, apart from its cell's others", "charges": [{"charge": "+1", "start": {"it_is": "a chloride ion", "its_anions": [{"atom": "Cl", "its_metals_(and_how_many_O_each_has)": "Ga at 2.24 Å (3 O), Ga at 2.39 Å (4 O)", "Bader_charge_e": -0.57}]}, "search": "36 relaxations at neighbouring places, 12 NEBs and 8 saddles, some of which may be the same", "hops": [{"hop": "Cl moves to another place", "its_move_Å": 2.99, "its_metals": {"kept": "Ga", "lost": "Ga", "gained": "InGa"}, "from_its_site_at_the_start_and_the_end_Å": [0.3, 3.0], "an_O_ends_within_1_Å_of_where_it_was": true, "saddles_on_the_way": 4, "film's_change": {"furthest_move": "Cl by 2.99 Å", "move_over_0.5_Å": "1 Cl, 20 O, 15 Ga and 1 In", "bonds_broken": "3 In–O and 12 Ga–O", "bonds_made": "3 In–O and 11 Ga–O"}, "saddle": {"its_unstable_mode_moves_most": "O", "its_anions": [{"atom": "Cl", "its_metals_(and_how_many_O_each_has)": "Ga at 2.28 Å (3 O), In at 2.82 Å (5 O)", "Bader_charge_e": -0.64}], "moving_O's_metals": "Ga at 1.76 Å (3 O), Ga at 1.81 Å (4 O)", "atoms_within_3.5_Å_of_the_moving_O_xyz": "O 0.00 0.00 0.00; Ga 0.55 1.66 -0.15; Ga -1.17 -0.87 1.07; O -1.87 -1.84 -0.33; O 1.46 1.38 -1.78; O -0.02 -1.71 2.26; Ga -1.38 -1.53 -2.02; Cl -0.82 2.38 1.52; O 1.63 -2.48 -0.27; Ga 1.06 -0.25 2.88; O -0.35 -0.63 -3.30; Ga 1.25 0.24 -3.20; O -2.77 -0.81 1.90; O 1.85 2.97 0.11", "imaginary_wavenumber_cm⁻¹": 118}, "end": {"it_is": "a chloride ion", "its_anions": [{"atom": "Cl", "its_metals_(and_how_many_O_each_has)": "Ga at 2.37 Å (4 O), Ga at 2.58 Å (4 O), In at 2.94 Å (5 O)", "Bader_charge_e": -0.66}]}, "end_over_the_start_eV": {"r²SCAN": 0.44, "HSE06": 0.42, "DD-PBE0": 0.5, "HISS": 0.69, "HSE06, relaxed": 0.41}, "barrier_eV": {"r²SCAN": 2.79, "HSE06": 2.85, "DD-PBE0": 2.89, "HISS": 3.01, "HSE06, relaxed": 2.83}, "barrier's_range_across_methods": {"eV": 0.23, "percent_of_their_mean": 8}, "zero-point_change_eV": 0.0, "rates": {"100 °C": {"prefactor_THz": 25.0, "log10_of_the_rate_per_second": {"r²SCAN": -24.3, "HSE06": -25.1, "DD-PBE0": -25.6, "HISS": -27.3, "HSE06, relaxed": -24.8}, "range_in_decades": 3.1}, "250 °C": {"prefactor_THz": 28.0, "log10_of_the_rate_per_second": {"r²SCAN": -13.4, "HSE06": -14.0, "DD-PBE0": -14.4, "HISS": -15.6, "HSE06, relaxed": -13.8}, "range_in_decades": 2.2}, "400 °C": {"prefactor_THz": 29.0, "log10_of_the_rate_per_second": {"r²SCAN": -7.4, "HSE06": -7.9, "DD-PBE0": -8.2, "HISS": -9.1, "HSE06, relaxed": -7.7}, "range_in_decades": 1.7}}, "notes": ["Much of the cell rearranges on the way, so its barrier and prefactor may depend strongly on the cell's size."]}], "notes": ["While its hops were searched, it settled 0.08 eV under the first search's lowest form, in r²SCAN, and they start from there."]}], "note_on_the_runs": "A run of rough relaxations has up to four, with the time of all and the steps of the longest.", "run_times": ["rough r²SCAN relaxations of a search, in our DFT code, 10 runs (180 atoms): 425 to 1,564 s each on 4 vCPUs (AMD EPYC, AMD EPYC 9755, Intel Xeon).", "rough r²SCAN bands, with their saddles and descents, in our DFT code, 12 runs (180 atoms): 344 to 2,767 s each on 4 vCPUs (AMD EPYC, AMD EPYC 9755, Intel Xeon).", "r²SCAN saddle search and single point, in our DFT code (180 atoms): 555 s on 8 vCPUs (AMD EPYC 9755).", "single points in HSE06, DD-PBE0, HISS, with the search for lower states, in our DFT code, 2 runs (180 atoms): 40 to 41 s each on one H100.", "HSE06 saddle search and single point, in our DFT code (180 atoms): 38 s on one H100.", "r²SCAN relaxation and single point, in our DFT code (180 atoms): 227 s on 8 vCPUs (AMD EPYC 9755).", "HSE06 relaxation and single point, in our DFT code (180 atoms): 26 s on one H100.", "the whole cell's rough r²SCAN force constants, by finite differences, in our DFT code, 2 runs (180 atoms): 198 to 230 s each on one H100."]}